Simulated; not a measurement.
{"formula": "Y8AgGe5", "space_group": "I-4", "property": "plasma frequency and Fermi velocity", "method": {"name": "r²SCAN", "program": "The DFT code and BoltzTraP2 26.3.1", "known_error": "In our tests on 28 metals, its plasma frequencies missed the measured ones by 13% in the median and were mostly too high, most of all in the magnets Fe and FeSn, at 1.7 and 2.6 times the measured."}, "notes": ["BoltzTraP2 interpolated the bands from 105 irreducible k-points. The sums over the Fermi surface are at 300 K, without spin–orbit coupling. The plasma frequency is Drude's, unscreened. All electrons are taken to have one mean free path λ, which isn't calculated. Correlations that make electrons heavier are left out."], "structure": {"cell": {"a": 8.84, "c": 8.922}, "sites": [["Y", "8g", 0.0659, 0.3202, 0.9415], ["Y", "8g", 0.0689, 0.1881, 0.3158], ["Ag", "2a", 0, 0, 0], ["Ge", "2c", 0, 0.5, 0.25], ["Ge", "8g", 0.1292, 0.2508, 0.6273]], "relaxed_in": "r²SCAN", "starting_structure": "a guess, made by putting other elements into a known structure and scaling its cell"}, "values": {"plasma_frequency_eV": 1.25, "rms_fermi_velocity_1e5_m_per_s": 1.64, "resistivity_times_mean_free_path_1e-16_ohm_m2": 56.0, "lowest_plasma_frequency_eV": 1.06, "highest_plasma_frequency_eV": 1.34, "resistivity_times_mean_free_path_along_best_axis_1e-16_ohm_m2": 47.8, "resistivity_times_mean_free_path_along_worst_axis_1e-16_ohm_m2": 85.1}, "ground_state": {"method": "r²SCAN", "program": "dft", "energy_above_hull_meV_per_atom": 53, "magnetic_order": "none"}, "notes_on_the_results": {"notes": ["The plasma frequency is 1.34 eV in the ab plane and 1.06 along c, with a root mean square of 1.25. On their own k-mesh, these sums have 0.56 states per eV and atom at the Fermi level.", "The resistivity times λ is 47.8 × 10⁻¹⁶ Ω m² in the ab plane and 85.1 along c, with a harmonic mean of 56.0."]}, "run_times": {"this_property": ["r²SCAN single point with band energies, 3 runs (14 atoms, 5×5×5 k-mesh): from 17 s (bands at 36 k-points) to 40 s (bands at 320 k-points) on 16 vCPUs, summing to 78 s.", "BoltzTraP2, band interpolation and Boltzmann transport, 2 runs (14 atoms, 5 bands): 2 s (36 irreducible k-points) and 2 s (105 irreducible k-points) on 4 vCPUs (AMD EPYC).", "Together these used 21 vCPU-minutes."]}}